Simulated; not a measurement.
{"formula": "Ca3Sn2N2", "space_group": "P2_1/m", "property": "orbital make-up of the electronic states", "method": {"name": "r²SCAN, with Löwdin's projections of the states", "program": "our DFT code", "known_error": "In our tests on 61 crystals, our DFT code and VASP agreed within 0.05 eV on a centre and 1 point on a share nine times in ten, but another choice of orbitals often changes a share by 10 to 60% of itself, and typically moves a centre by 0.1 eV, or by 0.3 for an early metal's d and 0.7 for a metal's p."}, "notes": ["Our DFT code projects the states on free atoms' orbitals, made orthogonal by Löwdin's method, and our own script averages over energy, so counts and shares are approximate.", "A shell's centre is the mean energy of the middle 80% of its filled states, over all its element's atoms, and its marks are the means around their 10% and 90% points. Its count includes its share of the bonds, so a formally empty shell has one too.", "What a shell has below the lowest energy that is counted, as in the 2s bands of N, O and F, is left out, so its count can be short.", "Energies are from the Fermi level, and states are counted down to −12 eV, or −17 for Sn 5s. A shell may have gaps between its marks, so its centre is a mean and needn't be a level. Weight in a distant band can pull a mark far out, and the centre too.", "Densities of states are of both spins, and are converged to about 5%, except beside narrow peaks and in dips. Those at the Fermi level are averaged over about 0.1 eV, so beside a steep edge they take in its tail.", "The rest of the states lies in shells that aren't named, such as most elements' outer s, or in no orbital, as between the atoms. Most metals' empty p shells aren't projected on, so their neighbours' counts and shares take in part of that weight.", "The empty d shell of Ca is projected on for the shares, and not for the counts.", "The d shell of Ca is wide enough to take in part of the neighbours' states, so its weight at the Fermi level can be too high.", "These states are calculated without spin–orbit coupling, which would split Sn 5p."], "values": {"filled_shells": {"Sn 5s": {"electrons_per_atom": 1.5, "centre_eV": -7.09, "lower_mark_eV": -11.1, "upper_mark_eV": -3.1}, "Sn 5p": {"electrons_per_atom": 2.7, "centre_eV": -2.54, "lower_mark_eV": -5.5, "upper_mark_eV": -0.7}, "N 2p": {"electrons_per_atom": 4.6, "centre_eV": -2.58, "lower_mark_eV": -4.4, "upper_mark_eV": -1.5}}, "states_at_the_fermi_level_per_eV_per_atom": 0.17, "mean_states_per_eV_per_atom_in_ranges_from_the_fermi_level": {"−1.5 to 0 eV": 0.27, "−0.3 to 0 eV": 0.16, "0 to 0.3 eV": 0.24, "0 to 1.5 eV": 0.24}, "shares_at_the_fermi_level_percent": {"Sn 5p": 57, "Ca 3d": 24, "N 2p": 11, "Sn 5s": 3, "the rest": 5}, "states_at_the_fermi_level_per_eV_per_atom_of_its_element": {"Ca 3d": 0.098, "Sn 5s": 0.016, "Sn 5p": 0.34, "N 2p": 0.069}}, "structure": {"cell": {"a": 9, "b": 3.731, "c": 9.53, "beta": 110.16}, "sites": [["Ca", "2e", 0.0026, 0.25, 0.1586], ["Ca", "2e", 0.651, 0.25, 0.8609], ["Ca", "2e", 0.8445, 0.25, 0.4503], ["Sn", "2e", 0.2851, 0.25, 0.8473], ["Sn", "2e", 0.3852, 0.25, 0.4318], ["N", "2e", 0.0664, 0.25, 0.6686], ["N", "2e", 0.1792, 0.25, 0.0172]], "relaxed_in": "r²SCAN", "starting_structure": "a guess, made by putting other elements into a known structure and scaling its cell"}, "ground_state": {"method": "r²SCAN", "program": "our DFT code", "energy_above_hull_meV_per_atom": 48, "magnetic_order": "none"}, "notes_on_the_results": {"notes": ["Within 1.5 eV of the Fermi level the density of states, per eV and atom and averaged over about 0.1 eV, is highest (0.56) at the lower end of that range. Within 1.5 eV of the Fermi level it is lowest (0.15) at −0.40 eV."]}, "run_times": {"this_property": ["Our DFT code, r²SCAN single point with density of states, 2 runs (14 atoms, 200 k-points, 1,152-point k-mesh for the density of states): 38 to 85 s each on 16 vCPUs.", "Of these, the runs added for the analysis of the shells (methods run: r²SCAN) used 23 vCPU-minutes.", "Of these, the runs added for the analysis of the Fermi level (methods run: r²SCAN) used 10 vCPU-minutes.", "A calculation may also rest on runs that weren't added for it."]}}